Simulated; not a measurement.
{"series": "Adsorption of the hydrogen halides on graphite(0001), beyond DFT", "what_changes": "the halogen", "about": "These values are gathered from the members' own records, and the series may have further members that aren't given here. A pair of members is compared in the methods that have both. The methods disagree on it if two put it in opposite orders, each by more than any stated margin, and it's otherwise too close to tell if one is within that margin. Signs are counted likewise. A percentage is null where the mean size is within the margin. Agreement between methods doesn't show that they're right.", "quantities": [{"quantity": "adsorption energy, in eV", "methods_and_checks": ["Plane-wave PAW DFT, with one adsorbate in a periodic slab's cell. A learned potential proposed the poses, r²SCAN+rVV10 relaxed the best, and the other functionals took its lowest structure, which they relaxed again on metals and left as it was elsewhere, so another form may be lower in them. Each value is for the lowest structure found in which the adsorbate stays whole, counted from the clean slab and the free adsorbate, and is negative for binding. A member that reacted in every start, or in effect in its lowest structure, is missing. Reactions weren't searched for and no barrier was calculated, so a member with no remark on a lower product may be only metastable too. Members can also differ in their cell, as each one's coverage shows, and unlike surfaces in their slab's thickness and in how fully they're ended. The methods beyond DFT are single points on r²SCAN+rVV10's structures. The RPA takes the whole slab and PBEsol's orbitals, and rSE adds renormalised single excitations. A CCSD(T)-corrected value is RPA+rSE's on the slab, or failing that r²SCAN+rVV10's, plus CCSD(T)'s difference from it on a capped cluster."], "members": [{"member": "HF", "note": "0.8 per nm²; no bond to the surface; in r²SCAN+rVV10 its class is unchecked against measurements; in RPA its class is unchecked against measurements", "RPA": -0.07, "r²SCAN+rVV10": -0.15, "rev-vdW-DF2": -0.13, "RPBE-D3": -0.16}, {"member": "HCl", "note": "0.8 per nm²; no bond to the surface; in r²SCAN+rVV10 its class is unchecked against measurements; in RPA its class is unchecked against measurements", "RPA": -0.13, "r²SCAN+rVV10": -0.18, "rev-vdW-DF2": -0.16, "RPBE-D3": -0.19}], "agreement": {"margin": 0.05, "all methods": {"on_each_member's_sign": {"agree": 2, "disagree": 0}, "on_each_pair's_order": {"agree": 0, "disagree": 0, "too_close_to_tell": 1}}, "r²SCAN+rVV10 against RPA": {"on_each_member's_sign": {"agree": 2, "disagree": 0}, "on_each_pair's_order": {"agree": 0, "disagree": 0, "too_close_to_tell": 1}, "mean_difference": -0.065, "mean_absolute_difference_as_percent_of_the_mean_size": 65.0, "mean_absolute_difference_in_changes_between_members_as_percent_of_their_mean_size": 50.0}, "rev-vdW-DF2 against RPA": {"on_each_member's_sign": {"agree": 2, "disagree": 0}, "on_each_pair's_order": {"agree": 0, "disagree": 0, "too_close_to_tell": 1}, "mean_difference": -0.045, "mean_absolute_difference_as_percent_of_the_mean_size": 45.0, "mean_absolute_difference_in_changes_between_members_as_percent_of_their_mean_size": 50.0}, "RPBE-D3 against RPA": {"on_each_member's_sign": {"agree": 2, "disagree": 0}, "on_each_pair's_order": {"agree": 0, "disagree": 0, "too_close_to_tell": 1}, "mean_difference": -0.075, "mean_absolute_difference_as_percent_of_the_mean_size": 75.0, "mean_absolute_difference_in_changes_between_members_as_percent_of_their_mean_size": 50.0}}}]}